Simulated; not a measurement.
{"title": "B dissolved in CoSi₂, between its sites and at its vacancies", "series": ["B in silicides, at vacancies", "B in silicides, between the sites", "Light impurities in CoSi₂, at Co vacancies", "Light impurities in CoSi₂, at Si vacancies", "Light impurities in CoSi₂, between the sites"], "method": "Plane-wave PAW DFT in VASP 6.6.1, in a neutral periodic cell of the ideal crystal, of fixed size, with no spin–orbit coupling. The supercells have no spin, though PBEsol tested the guest's main structures for a moment. The learned potentials PET-OMat-S 1.0 and PET-MAD-S 1.6 proposed structures and shaped the optimiser's steps, and give none of the values. r²SCAN relaxed them with quicker settings: a coarse 2×2×2 k-mesh, a smearing of 0.2 eV, a cutoff of 400 eV, and softer PAW datasets, some with fewer semicore shells. Those also gave the guest's force constants, by central differences with the host held still. Its final energies are single points at 500 eV, with the recommended or harder datasets, on a 4×4×4 mesh in the coarse mesh's density (Harris's energy), extrapolated from a smearing of 0.1 eV to none. For those each structure was given any symmetry that it had within 0.1 Å, and stretched to those datasets' lattice, which was relaxed at 800 eV. r²SCAN+rVV10, PBEsol and RPBE gave single points at those structures on the coarse mesh, stretched to each one's own lattice (for r²SCAN+rVV10 only to first order, by the pressure), and take r²SCAN's correction for the mesh and its force constants. Each relaxed its own gases and elements.", "search": "Each potential relaxed the guest from starts all over the crystal and within 2.8 Å of each vacancy, and shook the lowest forms. Forms with a neighbour of another element in the vacancy, and the guest at that neighbour's site, were also sought. r²SCAN screened the unlike low ones by single points, and relaxed the likeliest. A lower form can be missed, and the guest meets no other defect or guest. Twenty random cases were searched again, harder and from another seed but with the same potentials. They gave no lower interstitial, and one trap that was 0.04 eV lower. ", "definitions": "A solution energy is that of putting one guest atom in the crystal, in the lowest form found, and is positive where that costs energy. It's static unless it has the zero-point energies, of the guest and the gas alone. At a vacancy the guest may take the empty site or lie beside it, and the removed atom joins its own pure element (hexagonal close-packed Co; diamond-cubic Si), so those energies are lower in a crystal that is poor in that element, and the sites are not for one equilibrium. A binding energy is that gained when an interstitial guest meets a vacancy that is already there. A solubility is the guests per host atom in equilibrium with 1 bar of each named gas, for an ideal gas and guests that don't meet. Above about −2 it only says how far the guest's activity must fall for the solution to be dilute, and any compound that the guest forms with the host would cap it. Values at a temperature count the guest's own harmonic vibrations and its equivalent places, but not the host's vibrations, expansion, melting or changes of phase, which can be worth a decade or two. A relaxation volume is the defect's swelling of the crystal at a fixed shape: the rise in the cell's pressure times its volume, over the bulk modulus for an even scaling of the perfect crystal. A free crystal's can differ much where the crystal is anisotropic or its atoms shift under pressure, and a small one even in sign. The strain energy is roughly what the even swelling would release, and hasn't been taken off.", "known_errors": "We found no sound measurement for this sort of guest and host, so these values are unchecked. In tests, a still finer mesh moved solution and binding energies by up to 0.07 eV (6%) in eight cases, harder datasets at 600 eV by up to 0.04 eV (1%) in six, and a self-consistent density moved five solution energies by up to 0.03 eV (1%). Seventeen metals' vacancies were within 3% of a second program's. The fine mesh's own correction can be 0.6 eV (20 to 60%), so the other methods, which borrow it, aren't wholly independent. The cell's size wasn't tested. Relaxation volumes come from the coarse mesh, and were up to 12% off for five interstitials, and probably about 20% for copper's vacancy, though one doubtful test gave 50%.", "doubts": ["Some of these results are doubtful; see the notes after them."], "host": {"name": "CoSi₂", "structure": "fluorite", "space_group": "Fm-3m (225)", "r²SCAN lattice constants, Å": [5.314, 5.314, 5.314], "r²SCAN bulk modulus, under a uniform stretch with no relaxation, GPa": 198, "supercell": "192 sites, about 15 Å or more from their images", "formation energy, eV per atom": {"r²SCAN": -0.42, "r²SCAN+rVV10": -0.43, "PBEsol": -0.58, "RPBE": -0.42}, "r²SCAN mean Bader charges, e": {"Co": -1.23, "Si": 0.62}}, "forms": {"as an interstitial": {"solution energy, eV": {"from α-rhombohedral B": {"static": {"r²SCAN": 0.78, "r²SCAN+rVV10": 0.69, "PBEsol": 0.7, "RPBE": 0.87}}, "from B₂H₆, leaving H₂": {"static": {"r²SCAN": 0.91, "r²SCAN+rVV10": 0.72, "PBEsol": 0.75, "RPBE": 1.01}, "with zero-point energies": {"r²SCAN": 0.54, "r²SCAN+rVV10": 0.36, "PBEsol": 0.39, "RPBE": 0.66}}}, "agreement": "r²SCAN, r²SCAN+rVV10, PBEsol and RPBE put the static solution energy from α-rhombohedral B from 0.69 to 0.87 eV, a spread of 23% of r²SCAN's value.", "log₁₀ of the solubility in this form": {"under B₂H₆ and H₂": {"100 °C": {"r²SCAN": -3.4, "r²SCAN+rVV10": -1.0, "PBEsol": -1.4, "RPBE": -5.0}, "400 °C": {"r²SCAN": 0.8, "r²SCAN+rVV10": 2.1, "PBEsol": 1.9, "RPBE": -0.1}, "800 °C": {"r²SCAN": 2.8, "r²SCAN+rVV10": 3.7, "PBEsol": 3.5, "RPBE": 2.3}}}, "r²SCAN's lowest form": {"form": "The guest is on a site of Co, 0.05 Å from its centre. An atom of Co (4.7 Å from the guest) lies off the sites, or shares one.", "guest's nearest atoms' distances, Å": {"Si": [2.19, 2.24, 2.27, 2.27, 2.27, 2.32, 2.32, 2.32]}, "guest's Bader charge, e": -1.62, "guest's Bader volume, Å³": 12.7, "quanta of the guest's vibrations, meV": [48, 48, 57], "relaxation volume, Å³": -1.9, "strain energy of the fixed cell, eV": 0.0, "atoms around the guest (x y z from it, Å)": "Si 1.26 1.26 1.26; Si -1.29 -1.29 -1.29; Si -1.29 -1.29 1.35; Si -1.29 1.35 -1.29; Si 1.35 -1.29 -1.29; Si -1.29 1.36 1.36; Si 1.36 -1.29 1.36; Si 1.36 1.36 -1.29"}}, "at the Co vacancy": {"lone vacancy's formation energy, eV": {"r²SCAN": 2.1, "r²SCAN+rVV10": 2.1, "PBEsol": 2.3, "RPBE": 2.07}, "solution energy, with the making of the vacancy, eV": {"from α-rhombohedral B": {"static": {"r²SCAN": 1.4, "r²SCAN+rVV10": 1.36, "PBEsol": 1.64, "RPBE": 1.54}}, "from B₂H₆, leaving H₂": {"static": {"r²SCAN": 1.52, "r²SCAN+rVV10": 1.4, "PBEsol": 1.69, "RPBE": 1.68}, "with zero-point energies": {"r²SCAN": 1.16, "r²SCAN+rVV10": 1.03, "PBEsol": 1.33, "RPBE": 1.32}}}, "binding energy, eV": {"static": {"r²SCAN": 1.48, "r²SCAN+rVV10": 1.43, "PBEsol": 1.36, "RPBE": 1.4}, "with zero-point energies": {"r²SCAN": 1.49, "r²SCAN+rVV10": 1.44, "PBEsol": 1.36, "RPBE": 1.4}}, "agreement": "r²SCAN, r²SCAN+rVV10, PBEsol and RPBE put the static binding energy from 1.36 to 1.48 eV, a spread of 8% of r²SCAN's value.", "log₁₀ of the vacancies per host atom that would trap half of the guests": {"100 °C": {"r²SCAN": -19.7, "r²SCAN+rVV10": -19.0, "PBEsol": -17.9, "RPBE": -18.5}, "400 °C": {"r²SCAN": -10.7, "r²SCAN+rVV10": -10.3, "PBEsol": -9.8, "RPBE": -10.1}, "800 °C": {"r²SCAN": -6.6, "r²SCAN+rVV10": -6.3, "PBEsol": -6.0, "RPBE": -6.2}}, "in r²SCAN": {"form": "The guest is on a site of Co, 0.0 Å from its centre.", "guest's nearest atoms' distances, Å": {"Si": [2.28, 2.28, 2.28, 2.28, 2.28, 2.28, 2.28, 2.28]}, "guest's Bader charge, e": -1.59, "guest's Bader volume, Å³": 12.8, "quanta of the guest's vibrations, meV": [50, 50, 50], "relaxation volume, Å³": -4.4, "strain energy of the fixed cell, eV": 0.0, "atoms around the guest (x y z from it, Å)": "Si 1.32 1.32 1.32; Si 1.32 -1.32 -1.32; Si -1.32 1.32 -1.32; Si 1.32 1.32 -1.32; Si -1.32 -1.32 1.32; Si 1.32 -1.32 1.32; Si -1.32 1.32 1.32; Si -1.32 -1.32 -1.32"}}, "at the Si vacancy": {"lone vacancy's formation energy, eV": {"r²SCAN": 2.34, "r²SCAN+rVV10": 2.45, "PBEsol": 2.59, "RPBE": 2.0}, "solution energy, with the making of the vacancy, eV": {"from α-rhombohedral B": {"static": {"r²SCAN": 1.81, "r²SCAN+rVV10": 1.83, "PBEsol": 1.93, "RPBE": 1.64}}, "from B₂H₆, leaving H₂": {"static": {"r²SCAN": 1.94, "r²SCAN+rVV10": 1.87, "PBEsol": 1.98, "RPBE": 1.78}, "with zero-point energies": {"r²SCAN": 1.58, "r²SCAN+rVV10": 1.5, "PBEsol": 1.63, "RPBE": 1.43}}}, "binding energy, eV": {"static": {"r²SCAN": 1.31, "r²SCAN+rVV10": 1.31, "PBEsol": 1.35, "RPBE": 1.23}, "with zero-point energies": {"r²SCAN": 1.31, "r²SCAN+rVV10": 1.3, "PBEsol": 1.35, "RPBE": 1.22}}, "agreement": "r²SCAN, r²SCAN+rVV10, PBEsol and RPBE put the static binding energy from 1.23 to 1.35 eV, a spread of 9% of r²SCAN's value.", "log₁₀ of the vacancies per host atom that would trap half of the guests": {"100 °C": {"r²SCAN": -17.8, "r²SCAN+rVV10": -17.8, "PBEsol": -18.4, "RPBE": -16.7}, "400 °C": {"r²SCAN": -10.0, "r²SCAN+rVV10": -9.9, "PBEsol": -10.3, "RPBE": -9.4}, "800 °C": {"r²SCAN": -6.3, "r²SCAN+rVV10": -6.3, "PBEsol": -6.5, "RPBE": -5.9}}, "in r²SCAN": {"form": "The guest is on a site of Si, 0.51 Å from its centre.", "guest's nearest atoms' distances, Å": {"Co": [1.98, 2.11, 2.11, 2.11], "Si": [2.33, 2.33, 2.33]}, "guest's Bader charge, e": -0.26, "guest's Bader volume, Å³": 9.2, "quanta of the guest's vibrations, meV": [42, 42, 75], "relaxation volume, Å³": -6.0, "strain energy of the fixed cell, eV": 0.01, "atoms around the guest (x y z from it, Å)": "Co 1.14 -1.14 1.14; Co -1.40 -0.70 -1.40; Co -1.40 1.40 0.70; Co 0.70 1.40 -1.40; Si 2.30 0.24 -0.24; Si -0.24 0.24 2.30; Si -0.24 -2.30 -0.24; Si -0.31 3.09 -0.31; Si -0.31 0.31 -3.09; Si -3.09 0.31 -0.31; Si 2.41 0.26 2.41; Si 2.41 -2.41 -0.26; Si -0.26 -2.41 2.41"}}}, "notes_on_the_results": {"doubts": ["In the lowest interstitial at least one of the host's atoms has left its own site, which may take a high barrier. The values assume that such an atom stays near, though it may go off altogether and leave the guest with a vacancy. By the quicker settings, the guest in the undisturbed crystal lies about 1.7 eV higher, and would have a higher solution energy, a stronger binding to vacancies and perhaps a lower barrier, by up to that much."]}, "run_times": ["a perfect crystal, relaxed in r²SCAN in VASP, 5 runs (2 to 12 atoms): 62 to 417 s each on 32 vCPUs (AMD EPYC, Intel Xeon).", "a perfect crystal, relaxed in PBEsol in VASP, 4 runs (2 to 12 atoms): 34 to 209 s each on 32 vCPUs (AMD EPYC, Intel Xeon).", "a perfect crystal, relaxed in RPBE in VASP, 4 runs (2 to 12 atoms): 33 to 324 s each on 32 vCPUs (AMD EPYC, Intel Xeon).", "a perfect crystal, relaxed in r²SCAN+rVV10 in VASP, 4 runs (2 to 12 atoms): 77 to 400 s each on 32 vCPUs (AMD EPYC, Intel Xeon).", "a reference gas, relaxed in r²SCAN in VASP, with its vibrations, 2 runs (2 to 8 atoms): 197 to 926 s each on 16 vCPUs (AMD EPYC).", "a reference gas, relaxed in PBEsol in VASP, with its vibrations, 2 runs (2 to 8 atoms): 195 to 347 s each on 16 vCPUs (AMD EPYC).", "a reference gas, relaxed in RPBE in VASP, with its vibrations, 2 runs (2 to 8 atoms): 90 to 338 s each on 16 vCPUs (AMD EPYC).", "a reference gas, relaxed in r²SCAN+rVV10 in VASP, with its vibrations, 2 runs (2 to 8 atoms): 550 to 2,376 s each on 16 vCPUs (AMD EPYC).", "single points in r²SCAN and r²SCAN+rVV10 in VASP, with Bader charges by critic2, and r²SCAN's levels on the fine mesh, 8 runs (191 to 193 atoms): 5,124 to 15,736 s each on 32 vCPUs (AMD EPYC, Intel Xeon).", "a PBEsol single point in VASP, on the coarse mesh, 8 runs (191 to 193 atoms): 1,694 to 3,144 s each on 16 vCPUs (AMD EPYC, Intel Xeon).", "a RPBE single point in VASP, on the coarse mesh, 8 runs (191 to 193 atoms): 2,074 to 3,711 s each on 16 vCPUs (AMD EPYC, Intel Xeon).", "a search for forms and paths with the learned potential PET-OMat-S 1.0, which only proposes structures (193 atoms): 3,699 s on 8 vCPUs (AMD EPYC).", "a search with a learned potential, with no result as it ran out of memory, 3 runs: 62 to 188 s each on 8 vCPUs (AMD EPYC).", "a search for forms and paths with the learned potential PET-MAD-S 1.6, which only proposes structures (193 atoms): 3,174 s on 32 vCPUs (AMD EPYC).", "the choice of the next runs, with any further paths from the learned potential PET-OMat-S 1.0, 9 runs: 3 to 8 s each on 4 vCPUs (AMD EPYC, Intel Xeon).", "a r²SCAN single point in VASP, to screen a proposed structure, 44 runs (191 to 193 atoms): 1,603 to 4,816 s each on 16 vCPUs (AMD EPYC, Intel Xeon).", "a r²SCAN relaxation in VASP, with the guest's force constants, 7 runs (192 to 193 atoms): 3,761 to 9,318 s each on 32 vCPUs (AMD EPYC, Intel Xeon).", "a r²SCAN search for a saddle in VASP, with the guest's force constants and a descent to its ends, 3 runs (193 atoms): 13,201 to 13,818 s each on 32 vCPUs (AMD EPYC, Intel Xeon).", "a r²SCAN search for a saddle in VASP, from an elastic band, with the guest's force constants and a descent to its ends (193 atoms): 39,293 s on 32 vCPUs (AMD EPYC).", "PBEsol single points in VASP, with and without spin, 4 runs (192 to 193 atoms): 5,286 to 9,915 s each on 16 vCPUs (AMD EPYC).", "a search with a learned potential, with no result as it ran out of memory, 2 runs: 82 to 89 s each on 4 vCPUs (AMD EPYC).", "a search for single sites' forms with the learned potential PET-MAD-S 1.6, which only proposes structures, 2 runs (191 atoms): 384 to 643 s each on 16 vCPUs (Intel Xeon).", "a search for single sites' forms with the learned potential PET-OMat-S 1.0, which only proposes structures, 2 runs (191 atoms): 267 to 574 s each on 4 vCPUs (AMD EPYC).", "a r²SCAN relaxation in VASP, 2 runs (191 atoms): 3,401 to 6,177 s each on 32 vCPUs (AMD EPYC).", "a search for the guest's forms at a vacancy with the learned potential PET-OMat-S 1.0, which only proposes structures, 4 runs (192 atoms): 229 to 392 s each on 8 vCPUs (AMD EPYC).", "a search for the guest's forms at a vacancy with the learned potential PET-MAD-S 1.6, which only proposes structures, 2 runs (192 atoms): 388 to 484 s each on 32 vCPUs (AMD EPYC)."]}